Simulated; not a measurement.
{"reaction": "InHCl2 + SiH4 → InH2Cl + SiH3Cl", "what": "Exchange of ligands in the gas: Cl on In changes places with H on the Si of SiH4.", "about": "One reaction of two uncharged molecules in the gas. The first is a precursor for atomic layer or chemical vapour deposition, a fragment of one or the product of its earlier exchanges, and the other a co-reactant, etchant, by-product or radical that it may meet. Such reactions run where doses overlap, and are only analogues of those on a surface. The reaction was listed by rule, so the same pair may react faster in another way, and its molecules may never have been made. Each is taken as a monomer, though some, such as BH3 and many of Al's, dimerise. Formulas show which atoms are joined, and no multiple bonds.", "method": {"program": "PySCF 2.15.1, in Gaussian basis sets with density fitting. Elements beyond Kr have scalar-relativistic core potentials, and lighter ones no relativity.", "search": "The learned potential OrbMol-v2 searched each molecule's shapes, conformers and spins. It sought the path from random guesses with the bonds half made, and by drawing the free molecules together, and followed each saddle down on both sides. Isomers of one complex are taken to interconvert freely.", "structures": "The lowest few forms of each molecule and the lowest path's saddles were relaxed in ωB97X-D3(BJ), in def2-TZVP with def2-SVP on C and H. So were that path's intermediates, and the reactants' complex and the deepest one where the potential binds them by over 34 kJ/mol, in one whole spin. That functional also gave the harmonic vibrations (by finite differences), the dipoles, the Mayer bond orders and the Hirshfeld charges, whose free atoms are spherical, spin-restricted Hartree–Fock ones.", "energies": "Single points on those structures in def2-TZVPD, with no counterpoise correction. ωB97M-V is the main method, and each molecule has the spin that is lowest in it. Open shells are unrestricted, and so is a singlet saddle, pair's complex or molecule with a partly filled d shell, where ωB97X-D3(BJ) finds that lower. Those states were tested for stability only in that functional, from which the others start. The d⁰ molecules of Cr, Ru and Os were tested too, unless a doubt says otherwise, but are taken as open shells only where all four functionals prefer that by 8 kJ/mol or more, since exact exchange favours it. Other singlet molecules are restricted and untested. r²SCAN has no exact exchange, and usually puts barriers too low. Spin–orbit coupling is left out, but for the levels of free O, OH and halogen atoms, which are from separate first-order PBE0 runs in our DFT code.", "CCSD(T)": "On restricted Hartree–Fock orbitals with a frozen core, in def2-TZVPP, plus MP2's change on going to def2-QZVPP. It isn't extrapolated to a complete basis. Transition metals' outer s and p shells, and the d shells of Ga to Br and In to I, are correlated in these valence bases with no counterpoise correction, which overbinds their saddles and complexes (by up to 26 kJ/mol, or 39%, in a few tests in MP2).", "thermal_terms": "Ideal gases at 1 bar, of rigid rotors with unscaled harmonic vibrations, each in one conformer. The entropy of modes under about 100 cm⁻¹ is damped by Grimme's formula. All the methods share these terms.", "rates": "Transition-state theory from the free reactants over each saddle, with Eckart's tunnelling. That is in series with their meeting, as hard spheres 5 Å across, and with the products' parting, by detailed balance with such a meeting (or for a single product, with its falling apart at kT/h). They're forward rates, in the limit of high pressure, with any complex in a steady state. An error of 10 kJ/mol changes one eightfold at 300 °C. The shared entropies' error can be tenfold too, and isn't in the spread."}, "known_errors": ["Against measurements on small molecules, ωB97M-V missed three of our five marks. Its reaction enthalpies are off by 7 kJ/mol on average (8%) in 27 cases with no transition metal, which passed, and by 20 (24%) in 14 with one, which missed. Its 16 rates of abstraction are off threefold on average, which passed. Its 12 other rates are off twentyfold, and their changes between like cases by 106%, which missed. The worst are its only two of transition metals: Ti(NMe2)4 with NH3 is ten million times too slow, for no known reason, and Fe(CO)4 with H2, which changes spin, 20,000 times too fast. Its 20 activation energies are off by 7 kJ/mol (42%), which missed. In that order CCSD(T), which lacks that Ti case, is off by 6%, 16%, elevenfold, eightfold and 21%. Four more cases have no calculated rate. Nearly all the rates are of silanes and germanes, and none is of Mo, W, Ru, Rh or Ir, nor of an exchange between centres, a silylation, an addition to an oxo or a transfer of O.", "In 47 random cases with a rate, most of them small, a separate search from other random starts gave one over ten times higher in 1 (2%), by 300,000 times, and over ten times lower in 2.", "DFT refines only the potential's lowest saddle for a stage, unless that fails. "], "molecules": {"InHCl2": {"spin": "singlet", "reacting_bonds": ["In–Cl 2.30 Å, order 1.02"], "charges_e": ["In +0.62"], "dipole_D": 2.61, "symmetry_number": 2}, "SiH4": {"spin": "singlet", "reacting_bonds": ["Si–H 1.48 Å, order 0.96"], "charges_e": ["Si +0.29"], "dipole_D": 0.0, "symmetry_number": 12}, "InH2Cl": {"spin": "singlet", "reacting_bonds": ["In–H 1.70 Å, order 0.95"], "charges_e": ["In +0.55"], "dipole_D": 2.86, "symmetry_number": 2}, "SiH3Cl": {"spin": "singlet", "reacting_bonds": ["Si–Cl 2.05 Å, order 1.13"], "charges_e": ["Si +0.34"], "dipole_D": 1.34, "symmetry_number": 3}}, "reaction_enthalpy_at_298_K_kJ_mol": {"ωB97M-V": 18.9, "PW6B95-D3(BJ)": 22.3, "PBE0-D3(BJ)": 20.4, "r²SCAN-D4": 21.8, "CCSD(T)": 24.8, "range": "5.9 kJ/mol, 27% of their mean size", "signs": "agree"}, "of_which_zero_point_kJ_mol": -0.6, "reaction_entropy_at_298_K_J_mol_K": 10.2, "ωB97M-V_reaction_free_energy_at_1_bar_kJ_mol": {"100 °C": 15.0, "200 °C": 13.7, "300 °C": 12.4, "400 °C": 11.1}, "paths": [{"whole_spin": "singlet", "tries": 192, "path": "The lowest found. A lower one may exist.", "stages": [{"saddle_between": "the reactants' complex and the products' complex, by descents in DFT", "imaginary_mode_cm-1": "359i", "enthalpy_over_the_free_reactants_at_298_K_kJ_mol": {"ωB97M-V": 77.2, "PW6B95-D3(BJ)": 73.0, "PBE0-D3(BJ)": 67.6, "r²SCAN-D4": 67.8, "CCSD(T)": 78.7, "range": "11.1 kJ/mol, 15% of their mean size", "signs": "agree"}, "of_which_zero_point_kJ_mol": 5.5, "entropy_at_298_K_J_mol_K": -140.0, "parting": ["In–Cl 2.49 Å, order 0.50", "Si–H 1.72 Å, order 0.49"], "forming": ["In–H 1.84 Å, order 0.44", "Si–Cl 2.38 Å, order 0.63"], "other_bonds_between_the_two": ["In–Si 3.10 Å, order 0.18"], "charge_on_the_first_reactants_atoms_e": 0.01, "structure_Å": "In 0.00 0.00 0.00; Cl 1.74 -1.11 1.39; Cl 0.87 2.08 -0.53; H -1.59 -0.33 0.46; Si 2.41 -1.77 -0.80; H 3.39 -2.60 -0.04; H 2.01 -2.71 -1.89; H 3.06 -0.55 -1.31; H 0.82 -1.19 -1.13"}], "lowest_complexes_found": [{"what": "the products' complex", "enthalpy_over_the_free_reactants_at_298_K_kJ_mol": {"ωB97M-V": -11.4, "PW6B95-D3(BJ)": -6.1, "PBE0-D3(BJ)": -8.3, "r²SCAN-D4": -7.9, "range": "5.3 kJ/mol, 63% of their mean size", "signs": "agree"}, "entropy_at_298_K_J_mol_K": -122.7, "parting": ["In–Cl 2.78 Å, order 0.24", "Si–H 3.96 Å, order 0.00"], "forming": ["In–H 1.71 Å, order 0.95", "Si–Cl 2.10 Å, order 0.96"], "charge_on_the_first_reactants_atoms_e": -0.06}]}], "rates": {"°C": [100, 200, 300, 400], "log10_rate_constant_cm3_per_molecule_and_s": {"ωB97M-V": [-24.5, -22.1, -20.5, -19.3], "PW6B95-D3(BJ)": [-23.9, -21.6, -20.1, -19.0], "PBE0-D3(BJ)": [-23.2, -21.1, -19.6, -18.6], "r²SCAN-D4": [-23.2, -21.1, -19.6, -18.6], "CCSD(T)": [-24.7, -22.3, -20.6, -19.5], "range": [1.5, 1.2, 1.0, 0.9]}, "ωB97M-V_log10_chance_per_collision": [-15.2, -12.8, -11.2, -10.1], "ωB97M-V_limited_at_300_°C_by": "a saddle", "ωB97M-V_tunnelling_factor_at_the_highest_saddle": [1.1, 1.1, 1.0, 1.0]}, "run_times": ["search over shapes, conformers and spins, with the learned potential OrbMol-v2, 4 runs (4 to 5 atoms): 9 to 15 s each on 4 vCPUs (AMD EPYC, Intel Xeon).", "ωB97X-D3(BJ) relaxations and vibrations, and single points in four functionals, in PySCF, 4 runs (4 to 5 atoms): 24 to 68 s each on 4 vCPUs (AMD EPYC, Intel Xeon).", "search for a reaction's path, with the learned potential OrbMol-v2, 2 runs (9 atoms): 154 to 282 s each on 16 vCPUs (AMD EPYC).", "ωB97X-D3(BJ) saddle search and vibrations, and single points in four functionals, in PySCF (9 atoms): 473 s on 8 vCPUs (Intel Xeon).", "ωB97X-D3(BJ) relaxation of a complex, its vibrations, and single points in four functionals, in PySCF (9 atoms): 249 s on 8 vCPUs (Intel Xeon).", "CCSD(T) in a triple-zeta basis, and MP2 in that and a quadruple-zeta one, in PySCF (9 atoms): 652 s on 8 vCPUs (AMD EPYC).", "CCSD(T) in a triple-zeta basis, and MP2 in that and a quadruple-zeta one, in PySCF, 4 runs (4 to 5 atoms): 24 to 58 s each on 4 vCPUs (AMD EPYC, Intel Xeon)."]}